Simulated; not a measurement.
{"formula": "La8GeSe7", "space_group": "Fm-3m", "property": "orbital make-up of the electronic states", "method": {"name": "r²SCAN+rVV10, with Löwdin's projections of the states", "program": "our DFT code", "known_error": "In our tests on 61 crystals, our DFT code and VASP agreed within 0.05 eV on a centre and 1 point on a share nine times in ten, but another choice of orbitals often changes a share by 10 to 60% of itself, and typically moves a centre by 0.1 eV, or by 0.3 for an early metal's d and 0.7 for a metal's p."}, "notes": ["Our DFT code projects the states on free atoms' orbitals, made orthogonal by Löwdin's method, and our own script averages over energy, so counts and shares are approximate.", "A shell's centre is the mean energy of the middle 80% of its filled states, over all its element's atoms, and its marks are the means around their 10% and 90% points. Its count includes its share of the bonds, so a formally empty shell has one too.", "Energies are from the Fermi level, and states are counted down to −12 eV, or −17 for La 5d, Ge 4s, Ge 4p and Se 4p. A shell may have gaps between its marks, so its centre is a mean and needn't be a level. Weight in a distant band can pull a mark far out, and the centre too.", "Densities of states are of both spins, and are converged to about 5%, except beside narrow peaks and in dips. Those at the Fermi level are averaged over about 0.1 eV, so beside a steep edge they take in its tail.", "The rest of the states lies in shells that aren't named, such as most elements' outer s, or in no orbital, as between the atoms. Most metals' empty p shells aren't projected on, so their neighbours' counts and shares take in part of that weight.", "The d shell of La is wide enough to take in part of the neighbours' states, so its weight in the filled states and at the Fermi level can be too high.", "The f shell of La is empty in the free atom, so its count is mixed in from other states, and its weight in the filled states and at the Fermi level depends much on the projection.", "These states are calculated without spin–orbit coupling, which would split Se 4p."], "values": {"filled_shells": {"La 5d": {"electrons_per_atom": 2.1, "centre_eV": null, "lower_mark_eV": null, "upper_mark_eV": -0.4}, "La 4f": {"electrons_per_atom": 0.2, "centre_eV": -2.28, "lower_mark_eV": -4.6, "upper_mark_eV": -0.2}, "Ge 4s": {"electrons_per_atom": 1.3, "centre_eV": -7.95, "lower_mark_eV": -8.0, "upper_mark_eV": -7.3}, "Ge 4p": {"electrons_per_atom": 3.0, "centre_eV": -1.71, "lower_mark_eV": -2.2, "upper_mark_eV": -1.3}, "Se 4p": {"electrons_per_atom": 4.5, "centre_eV": -4.38, "lower_mark_eV": -5.2, "upper_mark_eV": -3.7}}, "states_at_the_fermi_level_per_eV_per_atom": 0.54, "mean_states_per_eV_per_atom_in_ranges_from_the_fermi_level": {"−1.5 to 0 eV": 0.25, "−0.3 to 0 eV": 0.41, "0 to 0.3 eV": 0.59, "0 to 1.5 eV": 1.17}, "shares_at_the_fermi_level_percent": {"La 5d": 72, "La 4f": 16, "Se 4p": 5, "Ge 4p": 2, "the rest": 5}, "states_at_the_fermi_level_per_eV_per_atom_of_its_element": {"La 5d": 0.78, "La 4f": 0.18, "Ge 4s": 0.002, "Ge 4p": 0.15, "Se 4p": 0.064}}, "structure": {"cell": {"a": 12.213}, "sites": [["La", "8c", 0.25, 0.25, 0.25], ["La", "24e", 0.2461, 0, 0], ["Ge", "4a", 0, 0, 0], ["Se", "4b", 0.5, 0.5, 0.5], ["Se", "24d", 0, 0.25, 0.25]], "relaxed_in": "r²SCAN+rVV10", "starting_structure": "a guess, made by putting other elements into another crystal's structure, and relaxing or resizing it with learned potentials"}, "ground_state": {"method": "r²SCAN+rVV10", "program": "our DFT code", "energy_above_hull_meV_per_atom": 1, "magnetic_order": "none"}, "notes_on_the_results": {"notes": ["Part of La 5d lies far down, among the s bands, which pull its lower mark down to −8.8 eV, and can pull its centre too, which comes out at −3.16 eV, so neither is given as a value.", "Within 1.5 eV of the Fermi level the density of states, per eV and atom and averaged over about 0.1 eV, is highest (5.47) at the upper end of that range. Within 1.5 eV of the Fermi level it is lowest (0.075) at −1.35 eV."]}, "run_times": {"this_property": ["Our DFT code, r²SCAN+rVV10 single point with density of states (16 atoms, 5×5×5 k-mesh, 10×10×10 k-mesh for the density of states): 30 s on 16 vCPUs (AMD EPYC)."]}}